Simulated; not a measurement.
{"property": "local vibrational modes of a defect", "host": "β-Ga₂O₃", "formula": "Ga2O3", "defect": "C on a site of O paired with N on a site of O", "symbol": "C_O–N_O", "charge": "+1", "space_group_of_the_host": "C2/m", "series": ["Local modes of C on a site of O paired with another defect, in β-Ga₂O₃", "Local modes of C_O–N_O in β-Ga₂O₃, by charge", "Local modes of C_O–N_O(+1) across hosts"], "method": "Every value is calculated by DFT, and not measured, in the plane-wave PAW program VASP 6.6.1, and is in the meta-GGA r²SCAN unless it's under another method's name. The cell has 80 sites, on the lattice of r²SCAN in our DFT code, with one mean-value k-point, a cutoff of 500 eV and the PAW files C_GW_new, Ga_d_GW, N_GW_new and O_GW_new. Its charge has a uniform background, and its forces no correction for that. Each run began with a rough one in PBEsol, from neutral atoms, whose mismatch in charge can set off a BRMIX warning there. The form and spin that it starts from were the lowest at this charge in HSE06, in a search of many sites, shapes and spins in our DFT code, on an earlier build, in which this charge is stable for some Fermi levels. That leaves out states whose carrier spreads into the host's bands. Such a search misses a lower form in about 4% of cases. r²SCAN relaxed that start, and moved each light atom (N#2 and C#1) by ±0.02 Å along three axes. The other force constants began as the perfect supercell's in r²SCAN, with guessed springs for new bonds. Those that a local mode needs were then calculated, by further moves along it, until at least 95% of it lay along calculated moves. That analysis is by our own code. To compare methods, the screened hybrid HSE06 and the GGAs PBEsol and RPBE were each set to relax the defect in that cell, and to move it there along the highest of those modes, up to three (only the highest of a degenerate set), allowing for a small change in their shape. All keep that one lattice. Each method's own would change its values. There is no dispersion term, spin–orbit coupling, temperature or zero-point expansion of the lattice.", "lab_check": "For modes of heavier atoms, r²SCAN passed a check against 45 measured lines in semiconductors, with none in an oxide. It found no mode for one. Its harmonic values of the rest were 2.0% off on average and 9% at worst, and its changes between defects in one host were 8% off, with the right sign in 269 of the 270 that were over 3%. HSE06 was about 2% off, and PBEsol and RPBE 3 to 4% too low. Over both H and heavier atoms, 45 isotope shifts were 4.6% off. Most of the measured lines were read in abstracts, reviews and tables, and no mode in a gap of the host's bands was among them.", "known_error": "In 95 defects in oxides, nitrides and other crystals with wide gaps, a cell of about twice this size changed local modes by 0.5% on average and 2.6% at most, but for one that relaxed otherwise. A 2×2×2 k-mesh changed those of about 120 defects by 0.2% on average and 3% at most. Harder PAW files at 950 eV changed 115 defects' modes by 0.5% on average and 7% at most. Moving every atom changed three defects' by at most 0.2%. A mode near a band's edge can count as local in one cell and not in another, and one can be missed if it's weakly localised, above all in a gap, or if it lies mostly on a displaced neighbour. Under 1,000 cm⁻¹ HSE06's values, which come from its forces, are now and then rough. ", "definitions": "A local mode here lies outside the perfect crystal's phonon bands (over 1% above their top, or in a gap and 2.5% clear of them), and has at least 30% of its kinetic energy on the light atoms and their neighbours. The defect's other atoms may have modes of their own, which are given apart, and only where they were calculated and lie over 2% above the bands. The point group is that of the atoms within about 3 Å of the defect, to 0.05 Å. Modes that it makes degenerate are given as one, at their mean, since the cell's shape and its k-points can split them, and can lower the point group too. Wavenumbers are harmonic unless they're called anharmonic, and are for each element's commonest isotope. Whether a mode shows in infrared absorption or Raman scattering isn't calculated. A light atom's force constants and own wavenumbers are with every other atom held, along its three principal axes, and aren't lines of a spectrum. Its quartiles are those of the wavenumbers among which its kinetic energy along that axis is shared once all atoms move. Inside the host's bands these are rough, since they rest mostly on the perfect crystal's force constants, and are no sharp lines. A small v is a vacancy.", "structure_in_r²SCAN": {"shape": "One C lies 0.98 Å from a 3-fold site of O, with 1 N at 1.30 Å and 2 Ga at 1.96 to 2.06 Å. One N lies 0.93 Å from a 3-fold site of O, with 1 C at 1.30 Å and 2 Ga at 1.92 to 2.07 Å. Those two atoms are 1.30 Å apart.", "point_group": "C1", "atoms_Å": {"C#1": "0.000 0.000 0.000", "N#2": "1.208 -0.333 -0.348", "Ga#3": "2.272 -0.884 1.157", "Ga#4": "-1.110 0.619 -1.486", "Ga#5": "-0.908 -0.968 1.571", "Ga#6": "2.054 0.692 -1.938"}, "largest_force_left_eV/Å": 0.009}, "electrons_in_r²SCAN": {"net_spin_μB": 0, "least_gap_within_one_spin_at_the_k_point_eV": 1.99, "energies_of_other_net_spins_above_it_unrelaxed_eV": {"2 μB": 1.52}}, "top_of_the_host's_phonon_bands_in_r²SCAN": "809 cm⁻¹, from the force constants of a perfect cell of 170 sites. Those lack the long-range field of the longest longitudinal optical waves, which may lie higher, or in a gap. Without that field a gap among the optical bands can also close, and a mode in it then isn't listed.", "local_modes": [{"r²SCAN_wavenumber_cm⁻¹": 1467, "degeneracy": 1, "lies": "81% above the host's phonon bands", "motion": "It mainly stretches N#2–C#1.", "shares_of_its_kinetic_energy": {"C#1": 0.55, "N#2": 0.44}, "moves_for_a_longest_of_1": {"C#1": "-0.95 0.24 0.22", "N#2": "0.79 -0.20 -0.18"}, "changes_of_bonds_with_those_moves": {"C#1–N#2": 1.83, "N#2–Ga#3": -0.35, "N#2–Ga#6": -0.36, "C#1–Ga#4": -0.46, "C#1–Ga#5": -0.48}, "isotopes_in_r²SCAN": [{"change": "¹⁵N in place of ¹⁴N at N#2", "wavenumber_cm⁻¹": 1445, "shift_cm⁻¹": -21.8}, {"change": "¹³C in place of ¹²C at C#1", "wavenumber_cm⁻¹": 1436, "shift_cm⁻¹": -31.6}], "by_method_cm⁻¹": {"r²SCAN": 1467, "HSE06": 1521, "PBEsol": 1464, "RPBE": 1452}, "methods'_range_as_%_of_their_mean": 4.7}, {"r²SCAN_wavenumber_cm⁻¹": 828, "degeneracy": 1, "lies": "2% above the host's phonon bands, but so near them that the longest longitudinal optical waves, which the cell lacks, may reach it", "shares_of_its_kinetic_energy": {"C#1": 0.69, "N#2": 0.22, "Ga#4": 0.03}, "moves_for_a_longest_of_1": {"C#1": "0.13 -0.37 0.92", "N#2": "-0.04 0.20 -0.49", "Ga#4": "-0.05 0.03 -0.06"}, "changes_of_bonds_with_those_moves": {"N#2–Ga#3": 0.49, "N#2–Ga#6": -0.47, "C#1–Ga#4": 0.97, "C#1–Ga#5": -0.86}, "isotopes_in_r²SCAN": [{"change": "¹⁵N in place of ¹⁴N at N#2", "wavenumber_cm⁻¹": 822, "shift_cm⁻¹": -5.6}, {"change": "¹³C in place of ¹²C at C#1", "no_value": "It then mixes with other modes, or no longer counts as local."}], "by_method_cm⁻¹": {"r²SCAN": 828, "HSE06": 836, "PBEsol": 804, "RPBE": 814}, "methods'_range_as_%_of_their_mean": 3.9}], "light_atoms_in_r²SCAN": [{"atom": "N#2", "neighbours_Å": {"C#1": 1.3, "Ga#3": 1.923, "Ga#6": 2.072}, "principal_axes": [{"axis": "-0.96 0.23 0.16", "force_constant_eV/Å²": 54.4, "own_wavenumber_cm⁻¹": 1028, "quartiles_cm⁻¹": [440, 580, 1470]}, {"axis": "0.06 -0.37 0.93", "force_constant_eV/Å²": 23.3, "own_wavenumber_cm⁻¹": 672, "quartiles_cm⁻¹": [650, 680, 730]}, {"axis": "0.27 0.90 0.34", "force_constant_eV/Å²": 8.76, "own_wavenumber_cm⁻¹": 412, "quartiles_cm⁻¹": [270, 420, 510]}]}, {"atom": "C#1", "neighbours_Å": {"N#2": 1.3, "Ga#4": 1.955, "Ga#5": 2.056}, "principal_axes": [{"axis": "-0.96 0.22 0.18", "force_constant_eV/Å²": 56.2, "own_wavenumber_cm⁻¹": 1128, "quartiles_cm⁻¹": [440, 1470, 1470]}, {"axis": "0.09 -0.36 0.93", "force_constant_eV/Å²": 25.4, "own_wavenumber_cm⁻¹": 758, "quartiles_cm⁻¹": [680, 830, 830]}, {"axis": "0.27 0.91 0.33", "force_constant_eV/Å²": 9.98, "own_wavenumber_cm⁻¹": 476, "quartiles_cm⁻¹": [330, 510, 540]}]}], "bonds_by_method_Å": {"C#1–N#2": {"r²SCAN": 1.3, "HSE06": 1.296, "PBEsol": 1.302, "RPBE": 1.306}}, "host_crystal": {"primitive_cell_Å": ["0.0000 3.0398 0.0000", "-1.3888 0.0000 5.6410", "6.1283 -1.5199 0.0022"], "supercell_matrices": {"80 sites": [[-1, 1, -1], [2, 0, -1], [-3, -1, -1]]}}, "run_times": ["r²SCAN relaxation, force constants and local modes, in VASP, in the small cell (80 atoms): 2,536 s on 16 vCPUs (Intel Xeon).", "HSE06 relaxation and displacements, in VASP, in the small cell (80 atoms): 2,506 s on 32 vCPUs (Intel Xeon).", "PBEsol relaxation and displacements, in VASP, in the small cell (80 atoms): 489 s on 16 vCPUs (AMD EPYC).", "RPBE relaxation and displacements, in VASP, in the small cell (80 atoms): 683 s on 16 vCPUs (AMD EPYC).", "r²SCAN single point at another spin, in VASP, in the small cell (80 atoms): 199 s on 16 vCPUs (AMD EPYC)."]}